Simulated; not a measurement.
{"series": "Adsorption of the compounds MCl5 on a free monolayer of h-BN", "what_changes": "the central atom M", "about": "These values are gathered from the members' own records, and the series may have further members that aren't given here. A pair of members is compared in the methods that have both. The methods disagree on it if two put it in opposite orders, each by more than any stated margin, and it's otherwise too close to tell if one is within that margin. Signs are counted likewise. A percentage is null where the mean size is within the margin. Agreement between methods doesn't show that they're right.", "quantities": [{"quantity": "adsorption energy, in eV", "methods_and_checks": ["Plane-wave PAW DFT, with one adsorbate in a periodic slab's cell. A learned potential proposed the poses, r²SCAN+rVV10 relaxed the best, and the other functionals took its lowest structure, which they relaxed again on metals and left as it was elsewhere, so another form may be lower in them. Each value is for the lowest structure found in which the adsorbate stays whole, counted from the clean slab and the free adsorbate, and is negative for binding. A member that reacted in every start, or in effect in its lowest structure, is missing. Reactions weren't searched for and no barrier was calculated, so a member with no remark on a lower product may be only metastable too. Members can also differ in their cell, as each one's coverage shows, and unlike surfaces in their slab's thickness and in how fully they're ended."], "members": [{"member": "MoCl5", "note": "0.7 per nm²; no bond to the surface; its class is unchecked against measurements", "r²SCAN+rVV10": -0.5, "rev-vdW-DF2": -0.46, "RPBE-D3": -0.47, "HSE06-D3": -0.62, "ωB97M-V": -0.62}, {"member": "TaCl5", "note": "0.7 per nm²; no bond to the surface; its class is unchecked against measurements", "r²SCAN+rVV10": -0.46, "rev-vdW-DF2": -0.42, "RPBE-D3": -0.44, "HSE06-D3": -0.58, "ωB97M-V": -0.57}, {"member": "WCl5", "note": "0.7 per nm²; no bond to the surface; its class is unchecked against measurements", "r²SCAN+rVV10": -0.45, "rev-vdW-DF2": -0.42, "RPBE-D3": -0.43, "HSE06-D3": -0.59, "ωB97M-V": -0.57}], "agreement": {"margin": 0.05, "all methods": {"on_each_member's_sign": {"agree": 3, "disagree": 0}, "on_each_pair's_order": {"agree": 0, "disagree": 0, "too_close_to_tell": 3}}, "rev-vdW-DF2 against r²SCAN+rVV10": {"on_each_member's_sign": {"agree": 3, "disagree": 0}, "on_each_pair's_order": {"agree": 0, "disagree": 0, "too_close_to_tell": 3}, "mean_difference": 0.0367, "mean_absolute_difference_as_percent_of_the_mean_size": 7.8, "mean_absolute_difference_in_changes_between_members_as_percent_of_their_mean_size": null}, "RPBE-D3 against r²SCAN+rVV10": {"on_each_member's_sign": {"agree": 3, "disagree": 0}, "on_each_pair's_order": {"agree": 0, "disagree": 0, "too_close_to_tell": 3}, "mean_difference": 0.0233, "mean_absolute_difference_as_percent_of_the_mean_size": 5.0, "mean_absolute_difference_in_changes_between_members_as_percent_of_their_mean_size": null}, "HSE06-D3 against r²SCAN+rVV10": {"on_each_member's_sign": {"agree": 3, "disagree": 0}, "on_each_pair's_order": {"agree": 0, "disagree": 0, "too_close_to_tell": 3}, "mean_difference": -0.127, "mean_absolute_difference_as_percent_of_the_mean_size": 27.0, "mean_absolute_difference_in_changes_between_members_as_percent_of_their_mean_size": null}, "ωB97M-V against r²SCAN+rVV10": {"on_each_member's_sign": {"agree": 3, "disagree": 0}, "on_each_pair's_order": {"agree": 0, "disagree": 0, "too_close_to_tell": 3}, "mean_difference": -0.117, "mean_absolute_difference_as_percent_of_the_mean_size": 24.8, "mean_absolute_difference_in_changes_between_members_as_percent_of_their_mean_size": null}}}]}